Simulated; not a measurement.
{"formula": "LuPoBr", "space_group": "Pmmn", "property": "band gap", "method": {"name": "HSE06, without phonons or spin–orbit coupling, but for the values that name the coupling", "program": "dft", "known_error": "We have no test against measurement on compounds of Po or At, and in our tests on 56 of Tl, Pb or Bi, HSE06 without spin–orbit coupling missed the measured gap by 0.5 eV on average, and was usually too wide."}, "notes": ["The change that spin–orbit coupling makes to the gap is from HSE06 made self-consistent with it.", "In our tests on 16 gaps under 4 eV, HSE06 with the coupling was 0.2 eV narrower than measured on average, and it can be 1 eV narrower in an ionic crystal.", "Coordinates of k are in the reciprocal axes of the conventional cell.", "The remaining notes are on the crystal's structure and ground state.", "Nearly all the compounds of Po from which the hull is built are copies of like elements' compounds, so a missing competing phase is likelier than usual.", "The ground state's two gaps alone don't show whether spin–orbit coupling has inverted the bands."], "values": {"band_gap_eV": 1.39, "gap_type": "indirect", "valence_top_at": "zone-boundary point k = (0, 0, 0.5)", "conduction_bottom_at": "zone-boundary point k = (0.5, 0, 0)", "least_direct_gap_eV": 1.66, "least_direct_gap_at": "Γ", "band_gap_with_spin_orbit_eV": 0.97, "least_direct_gap_with_spin_orbit_eV": 1.21}, "structure": {"origin_choice": 2, "cell": {"a": 4.143, "b": 6.126, "c": 8.111}, "sites": [["Lu", "2a", 0.25, 0.25, 0.141], ["Po", "2b", 0.25, 0.75, 0.1429], ["Br", "2b", 0.25, 0.75, 0.6335]], "relaxed_in": "r²SCAN+rVV10", "starting_structure": "a guess, made by putting other elements into another crystal's structure, with its cell estimated from like compounds, by learned potentials and a fit to DFT's volumes"}, "ground_state": {"method": "r²SCAN+rVV10", "program": "dft", "energy_above_hull_meV_per_atom": 34, "band_gap_eV": 1.05, "band_gap_with_spin_orbit_eV": 0.69, "magnetic_order": "none"}, "run_times": {"this_property": ["HSE06 single point with band energies, 2 runs (6 atoms): 28 s (54 k-points, bands at 3 k-points) and 55 s (108 k-points, bands at 2 k-points) on 16 vCPUs (Intel Xeon).", "HSE06+SOC single point with band energies (6 atoms, 54 k-points, bands at 3 k-points): 11 min on 16 vCPUs (Intel Xeon).", "Together these used 3.3 vCPU-hours."]}}